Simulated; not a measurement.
{"subject": "Segregation of Nb to the (10-11)[1-210] symmetric tilt boundary of Ru (hcp)", "series": ["Guests at the (10-11)[1-210] symmetric tilt boundary of Ru (hcp), in which the guest changes", "Nb at the grain boundaries of Ru (hcp), in which the boundary changes", "Nb at the (10-11)[1-210] symmetric tilt boundary of hcp metals, in which the host changes"], "method": "Plane-wave PAW r²SCAN, at a cutoff of 450 eV, with no spin–orbit coupling, zero-point energy or entropy. The periodic cell has 140 sites and one guest for every 0.66 nm² of the boundary, 8.3 Å from its images. Its size is fixed, and its second boundary, whose atoms are held, is 14.4 Å away. The learned potential PET-MAD proposed forms at the boundary from 19 starts. r²SCAN relaxed 4 of those forms, mostly the likeliest to be lowest. The perfect crystal, in a cell of 96 sites, was searched likewise. The starts had the guest both on sites and in holes, and an atom that it replaces goes to the perfect crystal. A guest beside a vacancy wasn't tried, and a large one may lie lower there. Relaxations ran to 0.015 eV/Å, looser than the program's default, on 6 k-points with a Gaussian smearing of 0.25 eV. Each energy is a single point on 29 k-points, at a smearing of 0.15 eV, with a search for lower electronic states, extrapolated to no smearing. In those the program solves a few k-points and interpolates to the rest, which isn't its default, and the search's trials take a coarser mesh. The other cells' meshes are about as dense. The other methods are such single points on r²SCAN's lowest structures, scaled to their own volume of Ru: PBEsol (360 eV, lengths × 0.9954) and RPBE (360 eV, lengths × 1.0116). Neighbours are an element's atoms up to 1.25 times as far as its nearest. A segregation energy is a form's energy less that of the guest's lowest form in the perfect crystal, so a negative one means that the boundary binds it. Whether the guest would dissolve or precipitate isn't tested.", "known_errors": "In our tests on 14 cases in metals, twice the area moved the lowest segregation energy by 0.04 eV on average (6% of the mean size, and at most 0.20 eV), and the change in the work of separation by 0.05 eV on average (5% of the mean size, and at most 0.39 eV). Harder searches on other potentials found a form over 0.05 eV lower, in the bulk or at the boundary, in none of 40 random cases, and on the faces in 1 of 40.", "lab_check": "This sort missed its lab check, of segregation energies in metals. Differences between guests' enthalpies in one metal were off by 0.43 eV, or 139% of their measured size. The median of three of our higher-energy boundaries stood for a polycrystal. Ours is the lowest site's energy at 0 K, while a measurement is made hot, and averages over many sites.", "clean_boundary": {"method": "r²SCAN", "crystal": "hcp", "disorientation_deg": 57.59, "energy_J_m2": 0.591, "excess_volume_A": 0.06, "work_of_separation_J_m2": 5.73, "roomiest_hole_radius_A": 1.89, "roomiest_hole_radius_in_the_bulk_A": 1.89, "repeat_in_coincidence_cells": 1, "found_by": "A search of 1,969 trials on interatomic potentials, ranked by the learned PET-MAD, varied the grains' slide, the boundary's number of atoms and its repeat, at the crystal's composition. r²SCAN relaxed the lowest candidates, and this is the lowest of those that ended soundly, or the simplest that ties with it."}, "in_the_perfect_crystal": [{"form": "in place of Ru", "r²SCAN": {"site_without_the_guest": {"neighbours": "12 Ru at a mean 2.67 Å", "Voronoi_volume_A3": 13.5}, "guest_to_neighbours_A": {"Ru": [2.67, 2.67, 2.67, 2.67, 2.68, 2.68, 2.74, 2.74, 2.74, 2.74, 2.74, 2.74]}, "guest_Voronoi_volume_A3": 14.0, "largest_move_of_the_host_A": 0.04, "guest_Bader_charge_e": 1.32}}], "at_the_boundary": [{"form": "in place of Ru, on the plane (the roomiest site)", "such_places_per_nm2": 7.6, "r²SCAN": {"site_without_the_guest": {"neighbours": "13 Ru at a mean 2.75 Å", "Voronoi_volume_A3": 14.1}, "guest_to_neighbours_A": {"Ru": [2.64, 2.64, 2.65, 2.73, 2.73, 2.77, 2.77, 2.77, 2.77, 2.9, 2.9, 2.9, 2.9]}, "guest_Voronoi_volume_A3": 14.6, "largest_move_of_the_host_A": 0.05, "guest_Bader_charge_e": 1.33, "segregation_energy_eV": -0.41}}, {"form": "in place of Ru, 2.3 Å from the plane", "such_places_per_nm2": 15.21, "r²SCAN": {"site_without_the_guest": {"neighbours": "12 Ru at a mean 2.69 Å", "Voronoi_volume_A3": 13.7}, "guest_to_neighbours_A": {"Ru": [2.53, 2.63, 2.68, 2.68, 2.73, 2.73, 2.74, 2.74, 2.75, 2.75, 2.89, 2.89]}, "guest_Voronoi_volume_A3": 14.3, "largest_move_of_the_host_A": 0.06, "guest_Bader_charge_e": 1.32, "segregation_energy_eV": -0.15}}, {"form": "in place of Ru, 1.9 Å from the plane", "such_places_per_nm2": 15.21, "r²SCAN": {"site_without_the_guest": {"neighbours": "12 Ru at a mean 2.68 Å", "Voronoi_volume_A3": 13.6}, "guest_to_neighbours_A": {"Ru": [2.61, 2.66, 2.66, 2.71, 2.72, 2.72, 2.74, 2.74, 2.74, 2.74, 2.77, 2.77]}, "guest_Voronoi_volume_A3": 14.1, "largest_move_of_the_host_A": 0.07, "guest_Bader_charge_e": 1.31, "segregation_energy_eV": -0.04}}, {"form": "in place of Ru, on the plane (the tightest site)", "such_places_per_nm2": 7.6, "r²SCAN": {"site_without_the_guest": {"neighbours": "11 Ru at a mean 2.61 Å", "Voronoi_volume_A3": 13.0}, "guest_to_neighbours_A": {"Ru": [2.55, 2.55, 2.63, 2.63, 2.67, 2.67, 2.67, 2.67, 2.67, 2.73, 2.74]}, "guest_Voronoi_volume_A3": 13.5, "largest_move_of_the_host_A": 0.06, "guest_Bader_charge_e": 1.28, "segregation_energy_eV": 0.19}}], "lowest_form": {"segregation_energy_eV": {"r²SCAN": -0.41, "PBEsol": -0.42, "RPBE": -0.37}, "agreement": "The methods agree on the sign. In r²SCAN, PBEsol and RPBE the boundary binds the guest. They span 0.05 eV, or 12% of the largest."}, "cohesion": {"method": "The cell is parted at the weakest cut that was found for the clean boundary (others may be as weak) by 13 Å of vacuum, with a dipole correction, and relaxed. The change in the work of separation is the guest's energy on the faces less that in its lowest form at the boundary (Rice and Wang's measure), so a positive one strengthens it and a negative one embrittles it. This is ideal brittle parting, with no plasticity, and it matters only as far as the guest gathers there. r²SCAN relaxed 3 of the potential's forms on the faces.", "lab_check": "This sort passed its lab check, of the sign of a guest's effect on cohesion in metals. Most of those measurements are loose, and the size of the change is unchecked.", "with_the_guest_in_its_lowest_form_on_or_just_under_either_face": {"form": "in place of Ru, 0.2 Å beyond the outermost plane of a face", "r²SCAN": {"site_without_the_guest": {"neighbours": "8 Ru at a mean 2.63 Å"}, "guest_to_neighbours_A": {"Ru": [2.61, 2.68, 2.72, 2.72, 2.73, 2.73, 2.75, 2.75]}, "largest_move_of_the_host_A": 0.04, "guest_Bader_charge_e": 1.13, "change_in_work_function_eV": -0.15, "segregation_energy_eV": -0.45}, "change_in_work_of_separation_eV_per_guest": {"r²SCAN": -0.05, "PBEsol": -0.1, "RPBE": 0.05}, "at_this_coverage": {"r²SCAN": {"J_m2": -0.01, "percent_of_the_clean_work": -0.2}}, "agreement": "In PBEsol it lowers the work of separation of the boundary. In r²SCAN and RPBE the value is within 0.05 eV of zero. They span 0.15 eV, or 150% of the largest."}, "with_the_guest_left_where_that_cut_finds_it": {"form": "in place of Ru, in the outermost plane of a face", "r²SCAN": {"site_without_the_guest": {"neighbours": "9 Ru at a mean 2.65 Å"}, "guest_to_neighbours_A": {"Ru": [2.6, 2.68, 2.68, 2.69, 2.69, 2.75, 2.75, 2.81, 2.81]}, "largest_move_of_the_host_A": 0.05, "guest_Bader_charge_e": 1.17, "change_in_work_function_eV": -0.06, "segregation_energy_eV": -0.21}, "change_in_work_of_separation_eV_per_guest": {"r²SCAN": 0.2, "PBEsol": 0.15, "RPBE": 0.25}, "at_this_coverage": {"r²SCAN": {"J_m2": 0.05, "percent_of_the_clean_work": 0.9}}, "agreement": "The methods agree on the sign. In r²SCAN, PBEsol and RPBE it raises the work of this parting, which isn't the easiest. They span 0.10 eV, or 40% of the largest."}}, "structure": {"about": "The lowest form at the boundary, relaxed in r²SCAN, in Å, from the guest outwards. The boundary is normal to z.", "cell": [[6.76, -4.863, 0.0], [6.76, 4.863, 0.0], [0.0, 0.0, 28.861]], "atoms": "Nb 0.00 0.00 0.00; Ru 1.36 -2.26 0.00; Ru -1.36 -2.26 0.00; Ru 0.00 2.65 0.00; Ru 2.73 0.00 0.00; Ru -2.73 0.00 0.00; Ru 1.37 1.45 1.92; Ru 1.37 1.45 -1.92; Ru -1.37 1.45 -1.92; Ru -1.37 1.45 1.92; Ru 1.35 -1.15 2.29; Ru -1.35 -1.15 2.29; Ru 1.35 -1.15 -2.29; Ru -1.35 -1.16 -2.29; Ru 2.69 2.61 0.00; Ru -2.69 2.61 0.00; Ru 0.00 -3.42 1.89; Ru 0.00 -3.42 -1.89; Ru 0.00 0.34 3.98; Ru 0.00 0.34 -3.98; Ru 0.00 3.71 -2.29; Ru 0.00 3.71 2.28; Ru 4.05 1.43 1.90; Ru 4.05 1.43 -1.90; Ru -4.05 1.43 -1.90; Ru -4.06 1.43 1.90; Ru -4.05 -1.14 -2.27; Ru 4.05 -1.14 2.27; Ru -4.05 -1.14 2.27; Ru 4.05 -1.14 -2.27; Ru 2.70 0.34 -3.99; Ru 2.70 0.34 3.99; Ru -2.70 0.34 -3.99; Ru -2.70 0.34 3.99; Ru 0.00 -2.28 4.30; Ru 0.00 -2.28 -4.30; Ru -1.35 2.60 4.32; Ru 1.35 2.60 4.32; Ru -1.35 2.60 -4.32; Ru 1.35 2.60 -4.32; Ru 5.42 -0.01 0.00; Ru -5.42 -0.01 0.00; Ru -2.71 -2.27 -4.31; Ru 2.71 -2.27 4.31; Ru -2.71 -2.27 4.31; Ru 2.71 -2.27 -4.31; Ru 1.35 -0.78 6.03; Ru 1.35 -0.78 -6.03; Ru -1.35 -0.78 -6.03; Ru -1.35 -0.78 6.03; Ru 0.00 1.46 -6.37; Ru 0.00 1.46 6.37; Ru 5.40 0.35 3.98; Ru 5.40 0.35 -3.98; Ru -5.41 0.35 -3.98; Ru -5.41 0.35 3.98; Ru -2.70 1.46 -6.37; Ru -2.71 1.46 6.37; Ru 2.71 1.46 6.37; Ru 2.71 1.46 -6.37; Ru 0.00 4.08 6.03; Ru 0.00 4.08 -6.03; Ru 4.06 -0.78 6.03; Ru -4.06 -0.78 -6.03; Ru -4.06 -0.78 6.03; Ru 4.06 -0.78 -6.03; Ru -1.35 -3.40 -6.37; Ru 1.35 -3.40 -6.37; Ru -1.35 -3.40 6.37; Ru 1.35 -3.40 6.37; Ru 0.00 -1.91 8.07; Ru 0.00 -1.91 -8.07; Ru -1.35 0.33 -8.42; Ru 1.35 0.33 -8.42; Ru -1.35 0.34 8.42; Ru 1.35 0.34 8.42; Ru 1.35 2.96 -8.07; Ru -1.35 2.96 -8.07; Ru -1.35 2.96 8.07; Ru 1.35 2.96 8.07; Ru -2.70 -1.91 8.07; Ru 2.70 -1.91 8.07; Ru -2.70 -1.91 -8.07; Ru 2.70 -1.91 -8.07; Ru -4.05 0.34 -8.42; Ru -4.05 0.34 8.42; Ru 4.06 0.34 -8.42; Ru 4.06 0.34 8.42; Ru 0.00 -4.53 -8.42; Ru 0.00 -4.53 8.42; Ru 0.00 1.82 -10.14; Ru 0.00 1.82 10.14; Ru 0.00 -0.79 -10.46; Ru 0.00 -0.79 10.46; Ru -2.70 1.82 -10.14; Ru 2.71 1.82 -10.14; Ru -2.70 1.82 10.14; Ru 2.71 1.82 10.14; Ru -1.35 -3.04 -10.14; Ru 1.35 -3.04 -10.14; Ru -1.35 -3.04 10.14; Ru 1.35 -3.04 10.14; Ru -2.70 -0.79 -10.46; Ru -2.70 -0.79 10.46; Ru 2.71 -0.79 -10.46; Ru 2.71 -0.79 10.46; Ru -5.41 -0.79 -10.46; Ru -5.41 -0.79 10.46; Ru 5.41 -0.79 -10.46; Ru 5.41 -0.79 10.46; Ru 1.35 0.70 -12.16; Ru -1.35 0.70 -12.16; Ru -1.35 0.70 12.16; Ru 1.35 0.70 12.16; Ru -1.35 -1.88 -12.55; Ru 1.35 -1.88 -12.55; Ru -1.35 -1.88 12.55; Ru 1.35 -1.88 12.55; Ru -4.06 0.70 -12.16; Ru -4.06 0.70 12.16; Ru 4.06 0.70 -12.16; Ru 4.06 0.70 12.16; Ru 0.00 -4.17 -12.16; Ru 0.00 -4.17 12.16; Ru 0.00 2.98 -12.55; Ru 0.00 2.98 12.55; Ru -4.05 -1.88 -12.55; Ru -4.05 -1.88 12.55; Ru 4.06 -1.88 -12.55; Ru 4.06 -1.88 12.55; Ru 0.00 -0.45 14.43; Ru -1.35 1.79 14.43; Ru 1.35 1.79 14.43; Ru -2.70 -0.45 14.43; Ru 2.71 -0.45 14.43; Ru 0.00 -3.08 14.43; Ru -4.05 1.79 14.43; Ru 4.06 1.79 14.43; Ru -5.41 -0.45 14.43; Ru 5.41 -0.45 14.43"}, "run_times": ["relaxations with the learned potential PET-MAD, which propose the guest's sites, 3 runs (96 to 140 atoms): 179 to 278 s each on 16 vCPUs (AMD EPYC, Intel Xeon).", "r²SCAN relaxation, 10 runs (96 to 140 atoms): 79 to 1,043 s each on 8 vCPUs (AMD EPYC, Intel Xeon).", "r²SCAN single point, with a search for lower electronic states, in the DFT code, 2 runs (96 atoms): 659 to 1,856 s each on 8 vCPUs (AMD EPYC, Intel Xeon).", "PBEsol stresses of the perfect crystal, for its lattice, in the DFT code (2 atoms): 13 s on 16 vCPUs (AMD EPYC).", "PBEsol single point, with a search for lower electronic states, in the DFT code, 2 runs (96 atoms): 295 to 976 s each on 8 vCPUs (AMD EPYC, Intel Xeon).", "RPBE stresses of the perfect crystal, for its lattice, in the DFT code (2 atoms): 13 s on 16 vCPUs (AMD EPYC).", "RPBE single point, with a search for lower electronic states, in the DFT code, 2 runs (96 atoms): 255 to 671 s each on 8 vCPUs (AMD EPYC, Intel Xeon).", "r²SCAN single point, with a search for lower electronic states, in the DFT code, 4 runs (140 atoms): 46 to 86 s each on one H100.", "r²SCAN single point, with a search for lower electronic states, in the DFT code, 4 runs (140 atoms): 920 to 1,207 s each on 16 vCPUs (AMD EPYC).", "PBEsol single point, with a search for lower electronic states, in the DFT code, 3 runs (140 atoms): 25 to 38 s each on one H100.", "PBEsol single point, with a search for lower electronic states, in the DFT code, 2 runs (140 atoms): 20 to 44 s each on one H200.", "RPBE single point, with a search for lower electronic states, in the DFT code, 3 runs (140 atoms): 28 to 36 s each on one H100.", "RPBE single point, with a search for lower electronic states, in the DFT code, 2 runs (140 atoms): 31 to 36 s each on one H200.", "r²SCAN relaxation, 5 runs (140 atoms): 14 to 23 s each on one H100.", "r²SCAN single point, with a search for lower electronic states, in the DFT code (140 atoms): 73 s on one H200."]}